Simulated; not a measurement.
{"formula": "Mo3MnB3", "space_group": "Cmcm", "property": "magnetic ground state among collinear orders", "method": {"name": "r²SCAN", "program": "dft", "known_error": "On metals of V to Ni other than oxides and halides in our tests, it told rightly whether a magnet has a net moment or is an antiferromagnet in 82 of 96, made strong magnets' net moments 14% too large on average, and gave moments to 13 of 22 that have no magnetic order. Its competing phases and elements may have used any of our builds. Put on one zero, their energies agreed within 0.13 meV per atom in nine of ten, but about one magnetic run in fifty ended in another state."}, "notes": ["The moments are spins alone, and a site's is that within a sphere whose radius is about 0.4 of its atom's shortest bond.", "A label such as Mo1 counts that element's sites, in the structure's order.", "Moments that are too large can reverse the polarisation's sign, as they do in iron.", "In our tests r²SCAN made most magnetic metals' net moments too large, a few by over half. A weak moment can be several times too large, and even a large one may not be real."], "caution": "Some of these results are doubtful; see the notes after them.", "structure": {"cell": {"a": 3.152, "b": 8.504, "c": 10.929}, "sites": [["Mo", "4c", 0, 0.0058, 0.25], ["Mo", "8f", 0, 0.2942, 0.1088], ["Mn", "4a", 0, 0, 0], ["B", "4c", 0, 0.7129, 0.25], ["B", "8f", 0, 0.4059, 0.6077]], "relaxed_in": "r²SCAN", "starting_structure": "a guess, made by putting other elements into another crystal's structure, and relaxing or resizing it with learned potentials"}, "values": {"magnetic_order": "ferromagnetic", "kind_of_order_is_decided_in_this_method": false, "net_moment_μB_per_formula_unit": 1.98, "magnetisation_T": 0.32, "site_moments_μB": {"Mo1": -0.06, "Mo2": -0.05, "Mn": 2.08}, "spin_polarisation_at_fermi_level_percent": -6, "list_of_orders": [{"order": "parallel spins", "energy_meV_per_magnetic_atom": 0}, {"order": "spins opposed in none of the Mn–Mn pairs at 3.15 Å, all at 4.53 Å and none at 5.46 Å", "energy_meV_per_magnetic_atom": 8.8}, {"order": "spins opposed in half of the Mn–Mn pairs at 3.15 Å, 1/4 at 4.53 Å and none at 5.46 Å", "energy_meV_per_magnetic_atom": 13.7}, {"order": "spins opposed in none of the Mn–Mn pairs at 3.15 Å, none at 4.53 Å and half at 5.46 Å", "energy_meV_per_magnetic_atom": 29}, {"order": "spins opposed in all of the Mn–Mn pairs at 3.15 Å, half at 4.53 Å and none at 5.46 Å", "energy_meV_per_magnetic_atom": 88}]}, "ground_state": {"method": "r²SCAN", "program": "dft", "energy_above_hull_meV_per_atom": 53}, "notes_on_the_results": {"notes": ["By their coarse meshes of k-points, the list's energies can be several meV off.", "The polarisation is averaged over about 0.1 eV, and is negative since it favours the minority spin.", "The magnetic order is undecided, since the lowest states are too close to rank with confidence. One of them has opposed spins and no net moment, and the values are for another.", "This is the lowest state found from 17 collinear starts. The list's distances and energies, per Mn, are from rougher runs with fewer k-points, on the structure relaxed from parallel spins. With the two compared states relaxed and with the full k-points, the best other state lies 2.3 meV per Mn higher. The list leaves out further states, from +34 up.", "By our own fit to the orders' energies, the couplings compete. So a non-collinear order, which this search leaves out, may be lower."]}}